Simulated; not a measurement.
{"material": "I4₁/amd YSi₂(001) on P4/nmm TmOI(001)", "family": "metals on semiconductors and insulators", "design": {"substrate": "TmOI", "film": "YSi2", "fit": 1}, "method": "One abrupt interface between two stoichiometric slabs in vacuum, at 0 K, with the film strained to the substrate. Indices are on the axes of each space group's standard setting. Each crystal was relaxed beforehand in r²SCAN+rVV10 in VASP. The learned potential PET-MAD ranked its faces and endings, and with D3 chose the arrangement, and but for magnetic metals and some other magnets set the film's thinning and inner displacements and each slab's far face, which DFT holds as they are. r²SCAN+rVV10 in our DFT code (PAW, 480 eV, dipole correction) relaxed up to 6 Å on each side of the interface, and the same atoms of each slab alone, for up to three pairs of endings. The values are those of the pair with the highest work of separation less the cost of its two cuts, which is the potential's less what the bare slabs gain in DFT. Band edges are those of the unstrained bulk crystals in HSE06, plus any spin–orbit shift from r²SCAN in VASP, lined up by the atoms' potentials in each slab's middle, and followed to the interface along any field there.", "check_against_measurements": {"summary": "The barriers were compared with published measurements on 249 pairs, whatever face was measured and with a pair's two barriers related by its measured gap, and were 0.45 eV off for electrons and 0.53 for holes (root mean square), with the largest misses on wide gaps. Their differences between two substrates under one metal beat predicting none, though for electrons only narrowly without the gaps of over 5 eV, but those between two metals on one substrate didn't: they were 0.44 eV off against 0.38, though 70% of those measured at 0.2 eV or more had the right sign. The works were compared with those of 62 pairs, mostly from liquid drops on ceramics or glass and then raised by 28% (the median by which the solid metals' calculated surface energies exceed their liquids' measured surface tensions), and were 0.76 J/m² too high on average, most of all on nitrides, SiC and diamond, and their differences were worse than predicting none (1.04 against 0.54 J/m²). The dipole is unchecked. Where two metals' barriers were calculated to differ by 0.65 eV or more, the measured difference was typically a third of that, so a ranking of metals is the calculation's, and may not hold in real contacts. The 25 electron barriers that were calculated at 0.6 eV or less, with 1.5 eV or more for holes, were 0.5 eV too low on average. About a fifth of the library was added after this comparison: most of its magnets, ordered alloys and semimetals, every crystal of over 24 atoms, and those with Pr, Nd or a noble gas. Eleven electron barriers with those metals, seven of them Cr's, were then 0.77 eV off, or 0.43 without Cr on BN, which was 2.2 eV too low. Three more were stopped unfinished.", "properties": {"electron barrier": {"bar": "missed, with an error in a change of substrate of 0.63 eV, against a bar of 0.40 and 1.31 for predicting no change", "least_change_taken_as_resolved": "0.65 eV"}, "hole barrier": {"bar": "missed, with an error in a change of substrate of 0.80 eV, against a bar of 0.40 and 1.71 for predicting no change", "least_change_taken_as_resolved": "0.8 eV"}}, "failed": {"a barrier's change between two metals on one substrate": "an error of 0.44 eV, against a bar of 0.40 and 0.38 for predicting no change", "work of separation": "an error in a change of 1.04 J/m², against a bar of 0.45 and 0.54 for predicting no change"}}, "known_limit": "Against measurements of liquid metals on crystals with a gap, this method's works of separation did worse than predicting no change. They are those of ideal, clean faces, and can be many times the measured ones, above all on diamond, SiC and nitrides. Where our DFT code holds a lanthanide's 4f shell in the core, it uses pslibrary's PAW files with an added f projector. That projector was set by agreement with VASP, so a repeat in VASP isn't wholly independent.", "warnings": ["The 4f electrons of Tm are held in the core, as for a trivalent atom, by pslibrary's PAW files with an added f projector that was set by agreement with VASP.", "Nothing tests how far the two crystals would react in time, or whether this interface could be grown. Other faces, endings or oxygen contents can give very different values."], "substrate": {"formula": "TmOI", "space_group": "P4/nmm", "lattice_lengths_A": [3.853, 3.853, 9.14], "face": "(001)", "cells_in_the_ending": 1, "outer_planes_before_relaxing": "I, Tm at 1.9 Å, O₂ at 3.0 Å", "on_the_relaxed_bare_face": "each element's outermost atom lies at a depth of 0.0 Å for I, 1.9 Å for Tm and 3.0 Å for O", "hse06_gap_eV": 4.01, "r2scan_rvv10_gap_without_spin_orbit_coupling_eV": 3.72, "spin_orbit_coupling_included": true, "bare_ionisation_energy_eV": 6.48, "bare_electron_affinity_eV": 2.47}, "film": {"formula": "YSi2", "space_group": "I4_1/amd", "lattice_lengths_A": [3.953, 3.953, 14.593], "face": "(001)", "cells_in_the_ending": 1, "outer_planes_before_relaxing": "Si, Y at 1.2 Å, Si at 2.4 Å", "on_the_relaxed_bare_face": "each element's outermost atom lies at a depth of 0.0 Å for Si and 1.1 Å for Y", "note": "The lattice lengths are the unstrained crystal's, and the bare levels the strained film's.", "bare_work_function_eV": 4.53}, "fit": "1 cell of YSi₂(001) on 1 of TmOI(001), with [100] along [100], in 14.8 Å² and 24 atoms; the film is strained by −2.5% and −2.5% in the plane and +3.4% along its normal", "values": {"electron_barrier_eV": 1.59, "hole_barrier_eV": 2.42, "work_of_separation_J_per_m2": 0.34, "shortest_distance_across_A": 3.91, "interface_dipole_eV": 0.46}, "standard_errors": {}, "definitions": {"electron_barrier_eV": "The substrate's conduction edge less the Fermi level.", "hole_barrier_eV": "The Fermi level less the substrate's valence edge.", "work_of_separation_J_per_m2": "The energy to part the interface into two relaxed slabs, with the film still strained.", "shortest_distance_across_A": "The shortest distance between an atom of the substrate and one of the film.", "interface_dipole_eV": "How far joining raises the film's levels against the substrate's, from where a common vacuum level puts them."}, "search": ["the learned potential PET-MAD, with D3's dispersion, relaxed 32 placings, and has a work of separation of 0.38 J/m² for this one", "TmOI ends, before relaxing and in one cell of its face, in I, Tm at 1.9 Å, O₂ at 3.0 Å", "YSi₂ ends, before relaxing and in one cell of its face, in Si, Y at 1.2 Å, Si at 2.4 Å", "the potential has no spin, and was given Y in place of Tm"], "other_endings": [], "bonding": "shortest distance across 3.91 Å (Y–I, the film's atom first); contacts within 1.17 times their covalent radii and 0.7 Å of both atoms' shortest: none", "structure": {"cell_A": [[3.853, 0.0, 0.0], [0.0, 3.853, 0.0], [0.0, 0.0, 44.8]], "symbols": "I Tm O O Tm I I Tm O O Tm I Si Y Si Si Y Si Si Y Si Si Y Si", "substrate_atoms": 12, "positions_from_the_learned_potential_A": [[1.93, 3.85, 6.74], [0.0, 1.92, 8.66], [0.0, 3.85, 9.78], [1.93, 1.92, 9.78], [1.93, 0.0, 10.89], [0.0, 1.93, 12.78], [1.93, 0.0, 16.02], [3.85, 1.93, 17.92], [3.85, 3.85, 19.04], [1.92, 1.93, 19.04], [1.92, 0.0, 20.14], [0.0, 1.92, 22.08], [1.93, 1.93, 38.06], [0.01, 0.0, 36.93], [1.93, 1.93, 35.75], [0.01, 1.93, 34.45], [1.94, 0.01, 33.24], [0.01, 1.93, 32.1], [0.01, 0.0, 30.77], [1.93, 1.93, 29.63], [0.01, 0.01, 28.44], [1.93, 0.01, 27.14], [0.0, 1.93, 25.88], [1.93, 0.0, 24.85]], "relaxed_positions_A": [[1.93, 3.85, 6.74], [0.0, 1.92, 8.66], [0.0, 3.85, 9.78], [1.93, 1.92, 9.78], [1.93, 0.0, 10.89], [0.0, 1.93, 12.78], [1.93, 0.0, 16.02], [3.85, 1.93, 17.92], [3.85, 3.85, 18.98], [1.93, 1.93, 18.98], [1.93, 0.0, 20.03], [0.0, 1.93, 21.92], [1.93, 1.92, 38.11], [0.0, 0.0, 36.98], [1.93, 1.93, 35.8], [0.0, 1.93, 34.5], [1.93, 0.0, 33.29], [0.01, 1.93, 32.15], [0.0, 0.0, 30.82], [1.93, 1.93, 29.65], [0.0, 0.0, 28.41], [1.93, 0.0, 27.08], [0.0, 1.93, 25.83], [1.93, 0.0, 24.79]], "largest_force_eV_per_A": 0.018}, "notes_on_the_results": {"warnings": ["In the slab of TmOI, the elements' potentials have shifted from the bulk's by amounts that differ by 0.31 eV, and their mean places its edges."]}, "run_times": ["structure search with the learned potential PET-MAD and D3 (24 atoms): 61 s on 16 vCPUs (AMD EPYC).", "r²SCAN+rVV10 potentials and edges of a bulk crystal in our DFT code (6 atoms): 6 s on 16 vCPUs (AMD EPYC).", "HSE06 band edges of a bulk crystal in our DFT code (6 atoms): 29 s on 16 vCPUs (AMD EPYC).", "r²SCAN+rVV10 relaxation of a slab in our DFT code, 3 runs (12 to 24 atoms): 23 to 34 s each on 16 vCPUs (AMD EPYC).", "r²SCAN+rVV10 single point of a slab in our DFT code, 3 runs (12 to 24 atoms): 6 to 26 s each on 16 vCPUs (AMD EPYC, Intel Xeon)."]}